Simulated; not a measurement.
{"material": "P6₃/mmc Tb(0001) on Pnma LaFeO₃(110)", "family": "metals on semiconductors and insulators", "design": {"substrate": "LaFeO3", "film": "Tb", "fit": 1}, "method": "Our DFT code. r²SCAN+rVV10 with PAW at 480 eV and a dipole correction, on two stoichiometric slabs that meet at one interface, in vacuum. A metal's slab is about 12 Å thick, and another's about 18 to 22 Å, or less in the densest crystals. The learned potential PET-MAD, with D3, thins the strained film, relaxes each slab's far face, and searches the placings of a few stored endings. It moves a magnetic metal, and some other magnets, only as a whole, and those thin as a usual metal does. For up to three pairs of endings, DFT then relaxes up to 6 Å on each side of the interface, with the rest of the film rigid, and the same atoms of each slab alone. The values are those of the pair with the highest work of separation less the cost of its two cuts, which is the potential's less what the bare slabs gain in DFT. Band edges are the unstrained bulk crystals' in HSE06, plus spin–orbit shifts from r²SCAN in VASP where an element is as heavy as Cu (in a magnet, only with Se, Br, Te or I). They are lined up by the atoms' potentials in each slab's middle, and followed to the interface along any field there. Where a metal's carriers enter r²SCAN's own bands, they are read just behind the relaxed atoms. The crystals were relaxed once beforehand in VASP's r²SCAN+rVV10, and PET-MAD ranked their faces.", "check_against_measurements": {"summary": "The barriers were compared with published measurements on 249 pairs, whatever face was measured and with a pair's two barriers related by its measured gap, and were 0.45 eV off for electrons and 0.53 for holes (root mean square), with the largest misses on wide gaps. Their differences between two substrates under one metal beat predicting none, though for electrons only narrowly without the gaps of over 5 eV, but those between two metals on one substrate didn't: they were 0.44 eV off against 0.38, though 70% of those measured at 0.2 eV or more had the right sign. The works were compared with those of 62 pairs, mostly from liquid drops on ceramics or glass and then raised by 28% (the median by which the solid metals' calculated surface energies exceed their liquids' measured surface tensions), and were 0.76 J/m² too high on average, most of all on nitrides, SiC and diamond, and their differences were worse than predicting none (1.04 against 0.54 J/m²). The dipole is unchecked. Where two metals' barriers were calculated to differ by 0.65 eV or more, the measured difference was typically a third of that, so a ranking of metals is the calculation's, and may not hold in real contacts. The 25 electron barriers that were calculated at 0.6 eV or less, with 1.5 eV or more for holes, were 0.5 eV too low on average. About a fifth of the library was added after this comparison: most of its magnets, ordered alloys and semimetals, every crystal of over 24 atoms, and those with Pr, Nd or a noble gas. Eleven electron barriers with those metals, seven of them Cr's, were then 0.77 eV off, or 0.43 without Cr on BN, which was 2.2 eV too low. Three more were stopped unfinished.", "properties": {"electron barrier": {"bar": "missed, with an error in a change of substrate of 0.63 eV, against a bar of 0.40 and 1.31 for predicting no change", "least_change_taken_as_resolved": "0.65 eV"}, "hole barrier": {"bar": "missed, with an error in a change of substrate of 0.80 eV, against a bar of 0.40 and 1.71 for predicting no change", "least_change_taken_as_resolved": "0.8 eV"}}, "failed": {"a barrier's change between two metals on one substrate": "an error of 0.44 eV, against a bar of 0.40 and 0.38 for predicting no change", "work of separation": "an error in a change of 1.04 J/m², against a bar of 0.45 and 0.54 for predicting no change"}}, "known_limit": "Against measurements of liquid metals on crystals with a gap, this method's works of separation did worse than predicting no change. They are those of ideal, clean faces, and can be many times the measured ones, above all on diamond, SiC and nitrides. Where our DFT code holds a lanthanide's 4f shell in the core, it uses pslibrary's PAW files with an added f projector. That projector was set by agreement with VASP, so a repeat in VASP isn't wholly independent.", "no_result": "The electrons did not reach self-consistency.", "run_times": ["structure search with the learned potential PET-MAD and D3 (205 atoms): 1,276 s on 16 vCPUs (AMD EPYC).", "r²SCAN+rVV10 potentials and edges of a bulk crystal in our DFT code (20 atoms): 11 s on 16 vCPUs (AMD EPYC).", "HSE06 band edges of a bulk crystal in our DFT code (20 atoms): 29 s on 16 vCPUs (AMD EPYC).", "a step, with no result, 2 runs: 7,056 to 7,102 s each on 60 vCPUs (Intel Xeon).", "r²SCAN+rVV10 relaxation of a slab in our DFT code, 3 runs (45 to 160 atoms): 82 to 823 s each on 16 vCPUs (AMD EPYC, Intel Xeon).", "r²SCAN+rVV10 single point of a slab in our DFT code, 3 runs (45 to 160 atoms): 29 to 239 s each on 16 vCPUs (AMD EPYC, Intel Xeon).", "r²SCAN+rVV10 relaxation of a slab in our DFT code, with no result as it stopped with an error, 4 runs: 1,081 to 3,137 s each on 16 vCPUs (Intel Xeon)."]}